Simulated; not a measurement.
{"title": "Ordered monolayers of R–NH₂ (R = butyl) on bare Ir(111)", "method": "Plane-wave PAW DFT in VASP 6.6.1, at 0 K with no vibrations. rev-vdW-DF2 relaxed the structures, and r²SCAN+rVV10, optB88-vdW and BEEF-vdW are single points on those. The three vdW-DFs use VASP's recommended PAW datasets at 500 eV, and r²SCAN+rVV10 harder ones at 600 eV. The single points have real-space projectors, a dipole correction and on a metal a finer mesh of k-points than the relaxations. Smearing is Gaussian, of 0.15 eV on a metal and otherwise 0.03, and energies are extrapolated to none. At each density, rigid molecules with extended chains were packed from random starts, the learned potential PET-MAD-S with D3 relaxed and varied the best of those, and DFT relaxed the lowest few. The free molecule is the lowest of up to four conformers, with its chain extended.", "known_errors": "This kind of calculation missed our marks against measured monolayers, each of which was compared at its measured density, or else at the one with the lowest energy per molecule. For 33 layers the change of work function was off by 0.5 to 0.6 eV (69 to 87%, by the functional), mostly too negative, which is about as poor as guessing one value. Only 8 of those were measured from a clean face, and there rev-vdW-DF2 was off by 0.4 eV (56%). The tilts of 22 were off by 23° (109%), mostly too large. The thicknesses of 13 were off by 18%, and the densities of 18 by 19%, both mostly too small. The energies are unchecked. A second, harder search of 55 random layers found a packing over 0.1 eV lower for 3 of them, by up to 0.3 eV (16%). It moved their changes of work function, which depend strongly on the packing, by about 0.14 eV (12%) on average, and by up to 1.6 eV. Finer k-points moved 16 layers' energies by at most 0.02 eV (0.3% on average). The layer is a perfect crystal with at most three molecules in its cell, on a flat face. So small a cell can space the heads unevenly, which overstates a layer's crowding. A real layer has disordered chains, domains and pinholes, and may rebuild the face, as thiolates do on Cu, Ag and Au by binding adatoms. The search started from the stated form of the head, with acidic protons free to move, so another form may be lower. No barrier to forming the layer, or to its falling apart, was calculated. The energies leave out the entropy that a gas loses on binding, and any solvent, so they don't by themselves say which density forms. ", "face": {"name": "bare Ir(111)", "made": "The slab was cut from the bulk crystal, with 4 atomic layers. The lowest 2 are held at the bulk's places. It keeps the lattice constants of r²SCAN+rVV10, and was relaxed again in each layer's own cell."}, "molecule": {"formula": "C₄H₁₁N", "smiles": "NCCCC", "R": "butyl"}, "equation": "R–NH₂ → RNH₂*", "notation": "* marks what is on the face, and a negative energy is downhill from the clean face and the gas. A tilt is from the face's normal, and the thickness runs from the clean face's highest atom to each molecule's highest, both other than H, and is averaged over the cell's molecules. The change of work function is that of the vacuum level over the face, against that under the slab.", "layers": [{"molecules_per_nm²": 5.24, "area_per_molecule_Å²": 19.1, "molecules_in_the_cell": 1, "k_points": "10×10", "energy_of_the_equation_per_molecule_eV": {"rev-vdW-DF2": -1.26, "r²SCAN+rVV10": -1.38, "optB88-vdW": -1.35, "BEEF-vdW": -0.79}, "energy_per_area_in_rev-vdW-DF2_eV_per_nm²": -6.6, "change_of_work_function_eV": {"rev-vdW-DF2": -3.65, "r²SCAN+rVV10": -3.7, "optB88-vdW": -3.63, "BEEF-vdW": -3.57}, "work_function_of_the_clean_slab_eV": {"rev-vdW-DF2": 5.79, "r²SCAN+rVV10": 5.64, "optB88-vdW": 5.77, "BEEF-vdW": 5.72}, "tilt_of_each_tail_degrees": [11], "thickness_Å": 7.0, "gauche_bonds_within_the_cell's_tails": 0, "each_molecule's_bonds_to_the_face_Å": ["N–Ir 2.19"], "packings_relaxed_with_the_potential": 51, "DFT's_other_packings_above_it_eV_per_molecule": [0.1, 0.24]}, {"molecules_per_nm²": 4.49, "area_per_molecule_Å²": 22.3, "molecules_in_the_cell": 2, "k_points": "5×9", "energy_of_the_equation_per_molecule_eV": {"rev-vdW-DF2": -1.36, "r²SCAN+rVV10": -1.48, "optB88-vdW": -1.44, "BEEF-vdW": -0.88}, "energy_per_area_in_rev-vdW-DF2_eV_per_nm²": -6.1, "change_of_work_function_eV": {"rev-vdW-DF2": -3.37, "r²SCAN+rVV10": -3.41, "optB88-vdW": -3.35, "BEEF-vdW": -3.28}, "work_function_of_the_clean_slab_eV": {"rev-vdW-DF2": 5.79, "r²SCAN+rVV10": 5.64, "optB88-vdW": 5.77, "BEEF-vdW": 5.72}, "tilt_of_each_tail_degrees": [38, 33], "thickness_Å": 6.5, "gauche_bonds_within_the_cell's_tails": 0, "each_molecule's_bonds_to_the_face_Å": ["N–Ir 2.18", "N–Ir 2.19"], "packings_relaxed_with_the_potential": 80, "DFT's_other_packings_above_it_eV_per_molecule": [0.04, 0.17]}, {"molecules_per_nm²": 3.93, "area_per_molecule_Å²": 25.5, "molecules_in_the_cell": 1, "k_points": "9×9", "energy_of_the_equation_per_molecule_eV": {"rev-vdW-DF2": -1.42, "r²SCAN+rVV10": -1.57, "optB88-vdW": -1.52, "BEEF-vdW": -0.9}, "energy_per_area_in_rev-vdW-DF2_eV_per_nm²": -5.6, "change_of_work_function_eV": {"rev-vdW-DF2": -3.1, "r²SCAN+rVV10": -3.13, "optB88-vdW": -3.08, "BEEF-vdW": -3.03}, "work_function_of_the_clean_slab_eV": {"rev-vdW-DF2": 5.78, "r²SCAN+rVV10": 5.63, "optB88-vdW": 5.77, "BEEF-vdW": 5.72}, "tilt_of_each_tail_degrees": [54], "thickness_Å": 5.4, "gauche_bonds_within_the_cell's_tails": 0, "each_molecule's_bonds_to_the_face_Å": ["N–Ir 2.18"], "packings_relaxed_with_the_potential": 62, "DFT's_other_packings_above_it_eV_per_molecule": [0.0, 0.02]}], "between_the_densities": {"molecules_per_nm²_with_the_lowest_energy_per_molecule": {"rev-vdW-DF2": 3.93, "r²SCAN+rVV10": 3.93, "optB88-vdW": 3.93, "BEEF-vdW": 3.93}, "one_density_is_within_0.05_eV_of_the_lowest_in_every_method": true, "energy_of_each_added_molecule_eV": {"from 3.93 to 4.49 per nm²": {"rev-vdW-DF2": -0.9, "r²SCAN+rVV10": -0.9, "optB88-vdW": -0.9, "BEEF-vdW": -0.7}, "from 4.49 to 5.24 per nm²": {"rev-vdW-DF2": -0.7, "r²SCAN+rVV10": -0.7, "optB88-vdW": -0.8, "BEEF-vdW": -0.3}}, "note": "An added molecule's energy is a small difference between two layers, which magnifies their errors several times."}, "structure_of_one_layer": {"molecules_per_nm²": 4.49, "cell_Å": [[-9.488, -2.348, 0.0], [0.0, -4.695, 0.0], [0.0, 0.0, 36.0]], "atoms_Å": ["Ir -2.71 -3.13 1.00 held", "Ir -1.36 -3.91 3.21 held", "Ir -0.00 -4.69 5.40", "Ir -8.16 -3.12 7.61", "Ir 0.00 -3.13 1.00 held", "Ir -8.13 -6.26 3.21 held", "Ir -6.78 -2.34 5.45", "Ir -5.42 -3.13 7.62", "Ir -1.36 -0.78 1.00 held", "Ir 0.00 -1.57 3.21 held", "Ir -8.13 -4.69 5.43", "Ir -6.79 -5.49 7.69", "Ir -6.78 -5.48 1.00 held", "Ir -5.42 -1.57 3.21 held", "Ir -4.06 -2.34 5.43", "Ir -2.71 -3.14 7.69", "Ir -8.13 -3.13 1.00 held", "Ir -6.78 -3.91 3.21 held", "Ir -5.43 -4.69 5.43", "Ir -4.07 -5.48 7.62", "Ir -5.42 -3.13 1.00 held", "Ir -4.07 -3.91 3.21 held", "Ir -2.71 -4.69 5.45", "Ir -1.33 -0.78 7.61", "Ir -4.07 -5.48 1.00 held", "Ir -2.71 -1.57 3.21 held", "Ir -1.36 -2.35 5.43", "Ir -0.00 -3.14 7.61", "N -2.62 1.77 9.85", "C -2.51 0.60 10.74", "C -2.35 0.97 12.21", "C -1.07 1.74 12.52", "C -0.88 2.02 14.01", "H -1.79 2.38 9.93", "H -3.45 2.33 10.06", "H -1.64 0.02 10.38", "H -3.41 -0.02 10.56", "H -3.23 1.55 12.55", "H -2.36 0.03 12.81", "H -1.07 2.70 11.96", "H -0.22 1.16 12.12", "H -1.72 2.60 14.41", "H -0.81 1.08 14.58", "H 0.04 2.60 14.20", "N -6.83 -0.59 9.87", "C -6.83 -1.77 10.76", "C -6.75 -1.43 12.25", "C -5.45 -0.75 12.67", "C -5.34 -0.57 14.18", "H -6.01 0.01 10.03", "H -7.68 -0.02 10.00", "H -5.98 -2.40 10.45", "H -7.75 -2.34 10.51", "H -7.61 -0.79 12.54", "H -6.88 -2.37 12.82", "H -5.36 0.23 12.17", "H -4.60 -1.36 12.30", "H -6.16 0.06 14.56", "H -5.39 -1.54 14.70", "H -4.39 -0.09 14.47"]}, "run_times": ["rev-vdW-DF2 relaxation of a molecule in VASP, with the learned potential PET-MAD-S choosing the steps, 2 runs (16 atoms): 189 to 276 s each on 32 vCPUs (AMD EPYC).", "single points of a molecule in VASP, in rev-vdW-DF2, optB88-vdW, BEEF-vdW (16 atoms): 224 s on 32 vCPUs (AMD EPYC).", "single points of a molecule in VASP, in r²SCAN+rVV10 (16 atoms): 197 s on 32 vCPUs (Intel Xeon).", "search over packings with the learned potential PET-MAD-S and D3, 2 runs (28 to 32 atoms): 148 to 161 s each on 16 vCPUs (AMD EPYC).", "rev-vdW-DF2 relaxation in VASP, with the learned potential PET-MAD-S choosing the steps, 14 runs (12 to 32 atoms): 461 to 1,856 s each on 16 vCPUs (AMD EPYC, Intel Xeon).", "single points in VASP, in rev-vdW-DF2, optB88-vdW, BEEF-vdW, 8 runs (12 to 32 atoms): 1,038 to 2,884 s each on 16 vCPUs (AMD EPYC, Intel Xeon).", "single points in VASP, in r²SCAN+rVV10, 6 runs (12 to 60 atoms): 1,430 to 6,056 s each on 32 vCPUs (AMD EPYC).", "single points in VASP, in rev-vdW-DF2, with spin, 2 runs (28 to 32 atoms): 680 to 708 s each on 16 vCPUs (AMD EPYC, Intel Xeon).", "search over packings with the learned potential PET-MAD-S and D3 (60 atoms): 225 s on 32 vCPUs (Intel Xeon).", "rev-vdW-DF2 relaxation in VASP, with the learned potential PET-MAD-S choosing the steps, 3 runs (60 atoms): 1,429 to 2,083 s each on 32 vCPUs (AMD EPYC, Intel Xeon).", "single points in VASP, in rev-vdW-DF2, optB88-vdW, BEEF-vdW, 2 runs (60 atoms): 2,017 to 2,607 s each on 32 vCPUs (AMD EPYC).", "single points in VASP, in rev-vdW-DF2, with spin (60 atoms): 1,061 s on 32 vCPUs (AMD EPYC)."]}